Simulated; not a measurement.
{"material": "P6₃/mmc LaSeF(0001) on R-3m YOF(0001)", "family": "junctions of semiconductors and insulators", "design": {"substrate": "YOF", "film": "LaSeF", "fit": 1}, "method": "One abrupt interface between two stoichiometric slabs in vacuum, at 0 K, with the film strained to the substrate. Indices are on the axes of each space group's standard setting. Each crystal was relaxed beforehand in r²SCAN+rVV10 in VASP. The learned potential PET-MAD ranked its faces and endings, and with D3 chose the arrangement, and but for magnetic metals and some other magnets set the film's thinning and inner displacements and each slab's far face, which DFT holds as they are. r²SCAN+rVV10 in our DFT code (PAW, 480 eV, dipole correction) relaxed up to 6 Å on each side of the interface, and the same atoms of each slab alone, for up to three pairs of endings. The values are those of the pair with the highest work of separation less the cost of its two cuts, which is the potential's less what the bare slabs gain in DFT. Band edges are those of the unstrained bulk crystals in HSE06, plus any spin–orbit shift from r²SCAN in VASP, lined up by the atoms' potentials in each slab's middle, and followed to the interface along any field there.", "check_against_measurements": {"summary": "The valence offsets were compared with published measurements on 103 pairs, whatever face was measured, and the conduction offsets on 40, many of them derived from measured gaps. They were 0.91 and 0.93 eV off (root mean square). Half of the valence offsets were within 0.38 eV, but 19 missed by over 1 eV, and the worst by 3.9 eV. Sorted afterwards, those with a face that is said to be made neutral by a partly filled plane, or with a warning of a field, did no better than predicting no change, and those with a gap of over 6 eV were about 1.2 eV off. The work and the dipole are unchecked. About a fifth of the library was added after this comparison: most of its magnets, ordered alloys and semimetals, every crystal of over 24 atoms, and those with Pr, Nd or a noble gas.", "properties": {"valence offset": {"bar": "missed, with a mean error in a change of 0.92 eV, against a bar of 0.35 and 1.76 for predicting no change", "least_change_taken_as_resolved": "0.95 eV"}, "conduction offset": {"bar": "missed, with a mean error in a change of 0.70 eV, against a bar of 0.35 and 1.42 for predicting no change", "least_change_taken_as_resolved": "0.95 eV"}}}, "known_limit": "Our DFT code often warns that a k-mesh, which is shifted off Γ, lacks the crystal's symmetry. For 107 bulk crystals with that warning, the HSE06 gaps were within 0.1 eV of VASP's. Its effect on the slabs is untested.", "warnings": ["Nothing tests how far the two crystals would react in time, or whether this interface could be grown. Other faces, endings or oxygen contents can give very different values."], "caution": "Some of these results are doubtful; see the notes after them.", "substrate": {"formula": "YOF", "space_group": "R-3m", "lattice_lengths_A": [3.786, 3.786, 18.832], "face": "(0001)", "cells_in_the_ending": 1, "outer_planes_before_relaxing": "F, Y at 1.0 Å, O at 1.6 Å", "on_the_relaxed_bare_face": "each element's outermost atom lies at a depth of 0.0 Å for F, 1.1 Å for Y and 1.6 Å for O", "hse06_gap_eV": 6.66, "r2scan_rvv10_gap_without_spin_orbit_coupling_eV": 5.47, "spin_orbit_coupling_included": true, "bare_ionisation_energy_eV": 7.54, "bare_electron_affinity_eV": 0.88}, "film": {"formula": "LaSeF", "space_group": "P6_3/mmc", "lattice_lengths_A": [4.205, 4.205, 8.193], "face": "(0001)", "cells_in_the_ending": 2, "outer_planes_before_relaxing": "Se, La₂F₂ at 2.0 Å", "on_the_relaxed_bare_face": "each element's outermost atom lies at a depth of 0.0 Å for Se, 0.8 Å for F and 1.5 Å for La", "note": "The lattice lengths are the unstrained crystal's, and the bare levels the strained film's.", "hse06_gap_eV": 2.45, "r2scan_rvv10_gap_without_spin_orbit_coupling_eV": 2.08, "spin_orbit_coupling_included": true, "bare_ionisation_energy_eV": 6.62, "bare_electron_affinity_eV": 4.17}, "fit": "6 cells of LaSeF(0001) on 8 of YOF(0001), with [01-10] along [1-210], in 99.3 Å² and 234 atoms; the film is strained by +4.0% and +4.0% in the plane and −3.3% along its normal", "values": {"valence_offset_eV": 2.04, "conduction_offset_eV": -2.17, "work_of_separation_J_per_m2": 0.57, "shortest_distance_across_A": 2.34, "interface_dipole_eV": 1.13, "alignment": "straddling (type I), with the lower conduction edge in LaSeF and the higher valence edge in LaSeF"}, "standard_errors": {"work_of_separation_J_per_m2": 0.02, "valence_offset_eV": 0.46, "conduction_offset_eV": 0.46, "interface_dipole_eV": 0.61, "shortest_distance_across_A": 0.08}, "definitions": {"valence_offset_eV": "The film's valence edge less the substrate's.", "conduction_offset_eV": "The film's conduction edge less the substrate's.", "work_of_separation_J_per_m2": "The energy to part the interface into two relaxed slabs, with the film still strained.", "shortest_distance_across_A": "The shortest distance between an atom of the substrate and one of the film.", "interface_dipole_eV": "How far joining raises the film's levels against the substrate's, from where a common vacuum level puts them.", "standard_errors": "Rough allowances for tied endings, a field in a slab, charge in r²SCAN's bands or a semimetal's gap on the k-mesh. They aren't statistical, and leave out the method's own error."}, "search": ["the learned potential PET-MAD, with D3's dispersion, relaxed 32 placings of 2 pairs of endings, and has a work of separation of 0.66 J/m² for this one", "YOF ends, before relaxing and in one cell of its face, in F, Y at 1.0 Å, O at 1.6 Å", "LaSeF(0001) is made neutral by a partly filled outer plane, and ends, before relaxing and in 2 cells of its face, in Se, La₂F₂ at 2.0 Å"], "other_endings": ["in the same DFT with LaSeF ending in LaF, Se₂ at 2.0 Å, which ranks 0.06 J/m² behind: valence offset +2.96 eV, conduction offset −1.25 eV, dipole −0.08 eV and work of separation 0.53 J/m², with a bare ionisation energy of 4.49 eV for LaSeF and F–Y nearest across (its joined cell's furthest atom, of F, moved 1.62 Å; less sure, for a rearranged joined cell and the start of a reaction or of mixing)", "another pair of endings ties with the first, in this ranking or in the potential's alone, so its values could have come first"], "bonding": "shortest distance across 2.34 Å (La–F, the film's atom first); contacts within 1.17 times their covalent radii and 0.7 Å of both atoms' shortest: La–F 5.0 per nm² at 2.34–2.64 Å, Se–Y 5.0 per nm² at 2.85–3.44 Å", "structure": {"cell_A": [[7.572, 0.0, 0.0], [0.0, 13.115, 0.0], [0.0, 0.0, 51.2]], "symbols": "F Y O O Y F F Y O O Y F F Y O O Y F F Y O O Y F F Y O O Y F F Y O O Y F F Y O O Y F F Y O O Y F F Y O O Y F F Y O O Y F F Y O O Y F F Y O O Y F F Y O O Y F F Y O O Y F F Y O O Y F F Y O O Y F F Y O O Y F F Y O O Y F F Y O O Y F F Y O O Y F F Y O O Y F F Y O O Y F F Y O O Y F F Y O O Y F Se La F La F Se Se La F La F Se Se La F La F Se Se La F La F Se Se La F La F Se Se La F La F Se Se La F La F Se Se La F La F Se Se La F La F Se Se La F La F Se Se La F La F Se Se La F La F Se Se La F La F Se Se La F La F Se Se La F La F Se", "substrate_atoms": 144, "positions_from_the_learned_potential_A": [[1.9, 1.1, 6.52], [0.0, 2.19, 7.59], [0.0, 0.0, 8.16], [0.0, 2.19, 9.84], [5.68, 3.28, 10.4], [1.89, 1.09, 11.46], [1.89, 3.28, 12.82], [1.89, 1.09, 13.87], [0.0, 2.19, 14.42], [1.89, 1.09, 16.14], [0.0, 2.19, 16.69], [0.0, 0.0, 17.74], [0.02, 2.18, 19.15], [5.66, 3.27, 20.13], [1.98, 1.07, 20.73], [1.77, 3.26, 22.49], [2.03, 1.05, 22.97], [0.93, 1.35, 24.79], [5.68, 1.1, 6.52], [3.79, 2.19, 7.59], [3.79, 0.0, 8.16], [3.79, 2.19, 9.84], [1.89, 3.28, 10.4], [5.68, 1.09, 11.46], [5.68, 3.28, 12.82], [5.68, 1.09, 13.87], [3.79, 2.19, 14.42], [5.68, 1.09, 16.14], [3.79, 2.19, 16.69], [3.79, 0.0, 17.74], [3.79, 2.19, 19.12], [1.86, 3.27, 20.16], [5.71, 1.08, 20.69], [5.66, 3.22, 22.37], [5.77, 1.14, 22.98], [3.75, 2.35, 24.29], [3.79, 4.38, 6.52], [1.89, 5.46, 7.59], [1.89, 3.28, 8.16], [1.89, 5.47, 9.84], [7.57, 6.56, 10.4], [3.79, 4.37, 11.46], [3.79, 6.56, 12.82], [3.79, 4.37, 13.87], [1.89, 5.46, 14.42], [3.79, 4.37, 16.14], [1.89, 5.46, 16.69], [1.89, 3.28, 17.74], [1.87, 5.46, 19.13], [7.53, 6.61, 20.13], [3.73, 4.34, 20.75], [3.59, 6.53, 22.39], [3.71, 4.34, 22.96], [1.66, 5.45, 24.26], [1.9, 7.65, 6.52], [0.0, 8.74, 7.59], [0.0, 6.56, 8.16], [0.0, 8.74, 9.84], [5.68, 9.84, 10.4], [1.89, 7.65, 11.46], [1.89, 9.84, 12.82], [1.89, 7.65, 13.87], [0.0, 8.74, 14.42], [1.89, 7.65, 16.14], [0.0, 8.74, 16.69], [0.0, 6.56, 17.74], [7.54, 8.76, 19.14], [5.69, 9.84, 20.2], [1.84, 7.67, 20.7], [2.03, 9.77, 22.44], [1.84, 7.65, 23.04], [0.74, 9.41, 24.63], [0.0, 4.38, 6.52], [5.68, 5.46, 7.59], [5.68, 3.28, 8.16], [5.68, 5.47, 9.84], [3.79, 6.56, 10.4], [0.0, 4.37, 11.46], [7.57, 6.56, 12.82], [0.0, 4.37, 13.87], [5.68, 5.46, 14.42], [7.57, 4.37, 16.14], [5.68, 5.46, 16.69], [5.68, 3.28, 17.74], [5.63, 5.47, 19.14], [3.71, 6.55, 20.13], [7.54, 4.42, 20.71], [7.53, 6.68, 22.42], [7.48, 4.49, 22.94], [5.5, 5.43, 23.68], [5.68, 7.65, 6.52], [3.79, 8.74, 7.59], [3.79, 6.56, 8.16], [3.79, 8.74, 9.84], [1.89, 9.84, 10.4], [5.68, 7.65, 11.46], [5.68, 9.84, 12.82], [5.68, 7.65, 13.87], [3.79, 8.74, 14.42], [5.68, 7.65, 16.14], [3.79, 8.74, 16.69], [3.79, 6.56, 17.74], [3.78, 8.77, 19.13], [1.95, 9.83, 20.16], [5.59, 7.66, 20.74], [5.72, 9.81, 22.65], [5.51, 7.58, 22.97], [3.72, 8.14, 24.5], [3.79, 10.93, 6.52], [1.89, 12.02, 7.59], [1.89, 9.84, 8.16], [1.89, 12.02, 9.84], [7.57, 0.0, 10.4], [3.79, 10.93, 11.46], [3.79, 13.12, 12.82], [3.79, 10.93, 13.87], [1.89, 12.02, 14.42], [3.79, 10.93, 16.14], [1.89, 12.02, 16.69], [1.89, 9.84, 17.74], [1.92, 12.0, 19.14], [0.04, 13.11, 20.15], [3.85, 10.94, 20.8], [3.97, 13.11, 22.54], [3.81, 10.94, 23.13], [1.93, 12.06, 23.87], [0.0, 10.93, 6.52], [5.68, 12.02, 7.59], [5.68, 9.84, 8.16], [5.68, 12.02, 9.84], [3.79, 0.0, 10.4], [0.0, 10.93, 11.46], [7.57, 13.12, 12.82], [0.0, 10.93, 13.87], [5.68, 12.02, 14.42], [7.57, 10.93, 16.14], [5.68, 12.02, 16.69], [5.68, 9.84, 17.74], [5.72, 12.0, 19.14], [3.86, 13.1, 20.15], [0.03, 10.91, 20.77], [0.03, 0.07, 22.4], [0.15, 10.96, 22.98], [3.39, 10.68, 25.46], [2.91, 9.71, 44.68], [4.08, 11.89, 43.13], [5.93, 0.98, 43.46], [0.6, 9.71, 42.76], [1.57, 11.9, 42.88], [3.04, 9.71, 40.89], [6.69, 11.9, 40.95], [5.51, 0.97, 38.94], [4.24, 11.9, 38.94], [1.72, 11.9, 38.94], [0.46, 9.72, 38.94], [2.98, 9.72, 36.96], [6.77, 11.9, 36.96], [4.24, 11.9, 34.98], [5.51, 0.97, 34.98], [0.46, 9.72, 34.98], [1.72, 11.9, 34.98], [2.98, 9.72, 33.0], [6.77, 11.9, 33.0], [5.51, 0.97, 31.02], [4.24, 11.9, 31.02], [1.72, 11.9, 31.02], [0.46, 9.72, 31.02], [2.84, 9.73, 28.94], [6.86, 11.82, 29.0], [4.26, 11.91, 27.19], [5.47, 0.96, 27.27], [0.2, 9.48, 26.91], [2.94, 0.55, 26.29], [6.33, 12.14, 25.17], [2.91, 0.96, 44.68], [4.08, 3.15, 43.13], [5.93, 5.35, 43.46], [0.6, 0.97, 42.76], [1.57, 3.15, 42.88], [3.04, 0.97, 40.89], [6.69, 3.16, 40.95], [5.51, 5.34, 38.94], [4.24, 3.16, 38.94], [1.72, 3.16, 38.94], [0.46, 0.97, 38.94], [2.98, 0.97, 36.96], [6.77, 3.16, 36.96], [4.24, 3.16, 34.98], [5.51, 5.34, 34.98], [0.46, 0.97, 34.98], [1.72, 3.16, 34.98], [2.98, 0.97, 33.0], [6.77, 3.16, 33.0], [5.51, 5.34, 31.02], [4.24, 3.16, 31.02], [1.72, 3.16, 31.02], [0.46, 0.97, 31.02], [2.91, 0.96, 29.19], [6.81, 3.24, 29.05], [4.15, 2.85, 26.88], [3.51, 5.17, 26.12], [0.37, 1.11, 26.97], [1.83, 3.08, 26.78], [6.6, 3.38, 25.5], [2.91, 5.34, 44.68], [4.08, 7.52, 43.13], [5.93, 9.72, 43.46], [0.6, 5.34, 42.76], [1.57, 7.52, 42.88], [3.04, 5.34, 40.89], [6.69, 7.53, 40.95], [5.51, 9.72, 38.94], [4.24, 7.53, 38.94], [1.72, 7.53, 38.94], [0.46, 5.34, 38.94], [2.98, 5.34, 36.96], [6.77, 7.53, 36.96], [4.24, 7.53, 34.98], [5.51, 9.72, 34.98], [0.46, 5.34, 34.98], [1.72, 7.53, 34.98], [2.98, 5.34, 33.0], [6.77, 7.53, 33.0], [5.51, 9.72, 31.02], [4.24, 7.53, 31.02], [1.72, 7.53, 31.02], [0.46, 5.34, 31.02], [3.04, 5.38, 29.09], [6.79, 7.49, 29.07], [4.2, 7.53, 26.95], [5.39, 9.64, 27.02], [0.92, 5.29, 26.82], [1.86, 7.57, 26.63], [6.65, 7.14, 25.59]], "relaxed_positions_A": [[1.9, 1.1, 6.52], [0.0, 2.19, 7.59], [0.0, 0.0, 8.16], [0.0, 2.19, 9.84], [5.68, 3.28, 10.4], [1.89, 1.09, 11.46], [1.89, 3.28, 12.82], [1.89, 1.09, 13.87], [0.0, 2.19, 14.42], [1.89, 1.09, 16.14], [0.0, 2.19, 16.69], [0.0, 0.0, 17.74], [0.03, 2.19, 19.12], [5.68, 3.27, 20.14], [1.98, 1.08, 20.73], [1.79, 3.29, 22.45], [2.01, 1.06, 22.97], [0.61, 1.55, 24.55], [5.68, 1.1, 6.52], [3.79, 2.19, 7.59], [3.79, 0.0, 8.16], [3.79, 2.19, 9.84], [1.89, 3.28, 10.4], [5.68, 1.09, 11.46], [5.68, 3.28, 12.82], [5.68, 1.09, 13.87], [3.79, 2.19, 14.42], [5.68, 1.09, 16.14], [3.79, 2.19, 16.69], [3.79, 0.0, 17.74], [3.79, 2.2, 19.1], [1.87, 3.27, 20.17], [5.7, 1.09, 20.68], [5.72, 3.21, 22.38], [5.77, 1.12, 23.0], [3.75, 2.24, 24.08], [3.79, 4.38, 6.52], [1.89, 5.46, 7.59], [1.89, 3.28, 8.16], [1.89, 5.47, 9.84], [7.57, 6.56, 10.4], [3.79, 4.37, 11.46], [3.79, 6.56, 12.82], [3.79, 4.37, 13.87], [1.89, 5.46, 14.42], [3.79, 4.37, 16.14], [1.89, 5.46, 16.69], [1.89, 3.28, 17.74], [1.89, 5.45, 19.1], [7.53, 6.61, 20.13], [3.77, 4.33, 20.74], [3.57, 6.52, 22.38], [3.75, 4.31, 22.96], [1.63, 5.51, 24.28], [1.9, 7.65, 6.52], [0.0, 8.74, 7.59], [0.0, 6.56, 8.16], [0.0, 8.74, 9.84], [5.68, 9.84, 10.4], [1.89, 7.65, 11.46], [1.89, 9.84, 12.82], [1.89, 7.65, 13.87], [0.0, 8.74, 14.42], [1.89, 7.65, 16.14], [0.0, 8.74, 16.69], [0.0, 6.56, 17.74], [7.54, 8.75, 19.1], [5.68, 9.84, 20.2], [1.85, 7.67, 20.67], [2.01, 9.78, 22.39], [1.84, 7.67, 23.02], [0.79, 9.53, 24.63], [0.0, 4.38, 6.52], [5.68, 5.46, 7.59], [5.68, 3.28, 8.16], [5.68, 5.47, 9.84], [3.79, 6.56, 10.4], [0.0, 4.37, 11.46], [7.57, 6.56, 12.82], [0.0, 4.37, 13.87], [5.68, 5.46, 14.42], [7.57, 4.37, 16.14], [5.68, 5.46, 16.69], [5.68, 3.28, 17.74], [5.64, 5.47, 19.1], [3.71, 6.54, 20.13], [7.55, 4.43, 20.69], [7.53, 6.7, 22.4], [7.51, 4.5, 22.94], [5.52, 5.47, 23.58], [5.68, 7.65, 6.52], [3.79, 8.74, 7.59], [3.79, 6.56, 8.16], [3.79, 8.74, 9.84], [1.89, 9.84, 10.4], [5.68, 7.65, 11.46], [5.68, 9.84, 12.82], [5.68, 7.65, 13.87], [3.79, 8.74, 14.42], [5.68, 7.65, 16.14], [3.79, 8.74, 16.69], [3.79, 6.56, 17.74], [3.78, 8.76, 19.1], [1.94, 9.83, 20.15], [5.58, 7.66, 20.71], [5.72, 9.82, 22.57], [5.5, 7.6, 22.95], [3.71, 8.3, 24.37], [3.79, 10.93, 6.52], [1.89, 12.02, 7.59], [1.89, 9.84, 8.16], [1.89, 12.02, 9.84], [7.57, 0.0, 10.4], [3.79, 10.93, 11.46], [3.79, 13.12, 12.82], [3.79, 10.93, 13.87], [1.89, 12.02, 14.42], [3.79, 10.93, 16.14], [1.89, 12.02, 16.69], [1.89, 9.84, 17.74], [1.92, 12.02, 19.11], [0.03, 13.11, 20.14], [3.83, 10.93, 20.76], [3.98, 13.07, 22.5], [3.79, 10.92, 23.14], [1.93, 12.07, 23.81], [0.0, 10.93, 6.52], [5.68, 12.02, 7.59], [5.68, 9.84, 8.16], [5.68, 12.02, 9.84], [3.79, 0.0, 10.4], [0.0, 10.93, 11.46], [7.57, 13.12, 12.82], [0.0, 10.93, 13.87], [5.68, 12.02, 14.42], [7.57, 10.93, 16.14], [5.68, 12.02, 16.69], [5.68, 9.84, 17.74], [5.71, 12.0, 19.11], [3.86, 13.09, 20.17], [0.03, 10.91, 20.72], [0.01, 0.04, 22.35], [0.13, 10.97, 22.96], [3.41, 10.68, 25.46], [2.84, 9.97, 44.7], [4.02, 12.16, 43.15], [5.86, 1.25, 43.48], [0.54, 9.98, 42.79], [1.51, 12.16, 42.9], [2.98, 9.98, 40.92], [6.63, 12.17, 40.98], [5.44, 1.24, 38.96], [4.18, 12.17, 38.96], [1.66, 12.17, 38.96], [0.4, 9.98, 38.96], [2.92, 9.98, 36.98], [6.71, 12.17, 36.98], [4.18, 12.17, 35.0], [5.44, 1.24, 35.0], [0.4, 9.98, 35.0], [1.66, 12.17, 35.0], [2.92, 9.98, 33.02], [6.71, 12.17, 33.02], [5.44, 1.24, 31.04], [4.18, 12.17, 31.04], [1.66, 12.17, 31.04], [0.4, 9.98, 31.04], [2.75, 9.98, 28.94], [6.75, 12.17, 28.98], [4.12, 12.12, 27.16], [5.15, 1.23, 26.95], [0.17, 9.76, 26.89], [2.09, -0.06, 26.38], [6.29, 12.16, 25.15], [2.84, 1.23, 44.7], [4.02, 3.41, 43.15], [5.86, 5.62, 43.48], [0.54, 1.23, 42.79], [1.51, 3.42, 42.9], [2.98, 1.24, 40.92], [6.63, 3.42, 40.98], [5.44, 5.61, 38.96], [4.18, 3.42, 38.96], [1.66, 3.42, 38.96], [0.4, 1.24, 38.96], [2.92, 1.24, 36.98], [6.71, 3.42, 36.98], [4.18, 3.42, 35.0], [5.44, 5.61, 35.0], [0.4, 1.24, 35.0], [1.66, 3.42, 35.0], [2.92, 1.24, 33.02], [6.71, 3.42, 33.02], [5.44, 5.61, 31.04], [4.18, 3.42, 31.04], [1.66, 3.42, 31.04], [0.4, 1.24, 31.04], [2.87, 1.25, 29.13], [6.76, 3.46, 29.06], [4.21, 3.38, 27.29], [3.49, 5.49, 26.17], [0.21, 1.28, 26.88], [1.91, 3.23, 26.66], [6.5, 3.67, 25.57], [2.84, 5.6, 44.7], [4.02, 7.78, 43.15], [5.86, 9.99, 43.48], [0.54, 5.6, 42.79], [1.51, 7.79, 42.9], [2.98, 5.61, 40.92], [6.63, 7.8, 40.98], [5.44, 9.98, 38.96], [4.18, 7.8, 38.96], [1.66, 7.8, 38.96], [0.4, 5.61, 38.96], [2.92, 5.61, 36.98], [6.71, 7.8, 36.98], [4.18, 7.8, 35.0], [5.44, 9.98, 35.0], [0.4, 5.61, 35.0], [1.66, 7.8, 35.0], [2.92, 5.61, 33.02], [6.71, 7.8, 33.02], [5.44, 9.98, 31.04], [4.18, 7.8, 31.04], [1.66, 7.8, 31.04], [0.4, 5.61, 31.04], [2.98, 5.64, 29.1], [6.73, 7.72, 29.05], [4.14, 7.86, 26.94], [5.36, 9.9, 27.11], [0.91, 5.48, 26.8], [1.83, 7.8, 26.59], [6.6, 7.37, 25.56]], "largest_force_eV_per_A": 0.078}, "notes_on_the_results": {"warnings": ["In the slab of LaSeF, the elements' potentials have shifted from the bulk's by amounts that differ by 0.77 eV, and their mean places its edges.", "LaSeF's bare levels, and so the dipole, are those of its partly filled plane, and may be far from a real surface's. So may the line-up, where the crystals hardly bond.", "The joined cell has rearranged, moving an atom of F in YOF by 3.0 Å and an atom of F in LaSeF by 2.2 Å, and another search could end elsewhere.", "The crystals have begun to react or mix, and the values include that. These atoms have lost at least half of their shortest bonds to their own crystal, and are bonded to the other: 1 F of YOF (from Y to La).", "Alone, the slab of LaSeF has rearranged, moving an atom of F by 3.0 Å. Its bare levels are that slab's, and the work is measured against it."]}, "run_times": ["structure search with the learned potential PET-MAD and D3 (234 atoms): 671 s on 16 vCPUs (AMD EPYC).", "r²SCAN+rVV10 potentials and edges of a bulk crystal in our DFT code, 2 runs (6 atoms): 6 to 11 s each on 16 vCPUs (AMD EPYC).", "HSE06 band edges of a bulk crystal in our DFT code, 2 runs (6 atoms): 9 to 10 s each on 16 vCPUs (AMD EPYC).", "r²SCAN+rVV10 relaxation of a slab in our DFT code, 5 runs (90 to 234 atoms): 87 to 2,192 s each on 16 vCPUs (AMD EPYC, Intel Xeon).", "r²SCAN+rVV10 single point of a slab in our DFT code, 5 runs (90 to 234 atoms): 84 to 461 s each on 16 vCPUs (AMD EPYC, Intel Xeon)."]}